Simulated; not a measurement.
{"property": "the binding of an adsorbed atom to a step, and its effect on the step's energy", "crystal": "fcc Al", "terrace": "(111)", "step": "the B step (close-packed, with a triangular microfacet)", "guest": "N", "series": ["Adsorbed atoms at the B step (close-packed, with a triangular microfacet) on Al(111), by the guest", "N adsorbed at steps, by the surface and its step"], "method": "Plane-wave PAW DFT in VASP 6.6.1, in r²SCAN+rVV10, PBEsol and RPBE, with the datasets N and Al (made for PBE), a cutoff of 400 eV and 0.3 eV of first-order Methfessel–Paxton smearing, from which the energies are extrapolated to none. In rVV10, b is 11.95. PBEsol relaxed the atoms, keeping their symmetry, until no force passed 0.019 eV/Å, with rough real-space projectors and 8 k-points in the whole zone. Each method's energy is a single point on that structure, stretched to the method's own bulk lattice, on 48 k-points in PBEsol and as dense a mesh in the others. The runs have no spin. There is no spin–orbit, zero-point or thermal term. No reconstruction was tried, though some real faces and edges have one. The slab is a (332) vicinal face of 81 atoms, about 5 layers thick with its lowest 39 atoms held, whose terraces are 13.1 Å wide. It has one guest in each 8.5 Å along the steps. The k-mesh is about 1.7 times as dense each way as our usual one. All sites share that cell and k-mesh, and the single points have a dipole correction. RPBE's lattice gives it another mesh, of 42 points, so part of its difference from PBEsol may come from that.", "definitions": "The guest was relaxed from 4 hollow, bridge and top sites in the terrace's middle, and from 7 at the step: the hollows beside its edge or its foot, which is the lower terrace's first bare row, and the edge's bridges and tops. Of those starts, 3 were stopped after at most 15 steps, while still moving and over 0.5 eV above the lowest at the same place. Starts that ended alike are listed once, and one that slid to a repeat of a terrace's site nearer to a step is left out, though it can lie lower. Up to three sites at each place, within 0.15 eV of its lowest, then had each method's single point. No vibrations were calculated, so some sites may be saddles. Sites under the surface, at kinks or in place of a host's atom weren't tried, and may lie lower. The binding is the lowest energy in the terrace's middle less the lowest at the step, so a positive one means that the guest gathers at steps. The ratio of occupancies is the Boltzmann factor of that alone, for dilute guests in equilibrium. The change in the step's energy is for moving one guest from the terraces to each 8.5 Å of step. Distances are PBEsol's, with the edge and the terrace's plane taken at the unrelaxed sites, and neighbours' coordinates are along the step, across it towards the lower terrace, and up from the terrace. A change in the work function is from the clean slab's, is converged only to about 0.04 eV, and is left out where a run's density hadn't settled enough for that.", "known_errors": "This method missed our check against 30 observations of whether a guest gathers at steps, which asked it to beat always guessing steps. The sign of r²SCAN+rVV10's binding was right in 27 of the 29 that it was run on, and PBEsol's and RPBE's in 28 of 30, exactly as many as by that guess. Every wrong sign was that of a binding within about 0.06 eV of zero, and r²SCAN+rVV10's for Fe in Pt compared unlike magnetic states. The test is weak: only two of the observed guests stay on terraces, several were seen as rows and not as single atoms, and it doesn't test the binding's size. Those counts are for our usual k-mesh. On a denser one, r²SCAN+rVV10's binding of S on Cu(100) goes from just under zero to 0.02 eV, which makes that sign wrong too. The cell's size is the largest numerical error that we found. In PBEsol tests of guests on Cu, Mo and Ru, terraces about 1.5 times as wide moved the binding by 0.01 to 0.12 eV, which is 5 to 40% of those over 0.1 eV. From five to seven layers, that of Cu in Mo ranged from 0.30 to 0.35 eV. From five to eight, that of In in Cu fell from 0.13 to 0.09 eV, though on a denser k-mesh only from 0.11 to 0.10. Denser meshes moved four guests' bindings by at most 0.02 eV (17%), but that of S on a thinner slab of Cu(100) from 0.03 to 0.06 eV. For 40 guests on Cu and Ag that we chose for their sensitivity to the mesh, one 1.4 times as dense each way as our usual one moved the bindings by a median of 0.03 eV and by at most 0.05 eV, and those over 0.1 eV by 4 to 30%. On Al, a mesh 1.7 times as dense each way as our usual one moved them by up to 0.05 eV, which took that of Ag from 0.25 to 0.20 eV (20%). Relaxing in each method moved those of In and O on Cu, which have no spin, by under 0.01 eV (5%). In r²SCAN+rVV10 it lowered that of Mo in Cu, whose moment differs between methods, by 0.03 eV (19%). Randomly moved starts found no lower site in four cases.", "binding_to_the_step_eV": {"r²SCAN+rVV10": 0.16, "PBEsol": 0.18, "RPBE": 0.09}, "agreement": "The methods agree on its sign, and their range is 65% of their mean.", "lowest_at_the_step": {"r²SCAN+rVV10": "site 3", "PBEsol": "site 3", "RPBE": "site 5, or site 3, within 0.05 eV"}, "check_of_the_k_mesh": "On the relaxations' mesh, which is about 2.6 times as coarse each way, PBEsol's binding changes by +63 meV (36%), and its energies relative to the terrace by up to 160 meV.", "log10_of_the_ratio_of_the_best_step_site's_occupancy_to_the_best_terrace_site's": {"25 °C": {"r²SCAN+rVV10": 2.7, "PBEsol": 3.0, "RPBE": 1.4}, "200 °C": {"r²SCAN+rVV10": 1.7, "PBEsol": 1.9, "RPBE": 0.9}, "400 °C": {"r²SCAN+rVV10": 1.2, "PBEsol": 1.3, "RPBE": 0.6}}, "change_in_the_step's_energy_at_this_coverage_meV_per_ang": {"r²SCAN+rVV10": -19, "PBEsol": -21, "RPBE": -10}, "clean_step_energy_from_thicker_slabs_meV_per_ang": {"r²SCAN+rVV10": 96, "PBEsol": 90, "RPBE": 73}, "sites": [{"site": 1, "place": "on the terrace, in an fcc hollow", "nearest_atoms": "3 Al of the terrace at 1.84 Å", "above_the_terrace's_plane_ang": 0.84, "energy_relative_to_the_lowest_on_the_terrace_eV": {"r²SCAN+rVV10": 0.0, "PBEsol": 0.0, "RPBE": 0.0}, "change_in_the_work_function_eV": {"PBEsol": 0.1}, "neighbours_from_the_guest_ang": ["Al 1.48 0.82 -0.72", "Al -1.48 0.82 -0.72", "Al 0.00 -1.70 -0.71"]}, {"site": 2, "place": "on the terrace, in an hcp hollow", "nearest_atoms": "3 Al of the terrace at 1.84 Å", "above_the_terrace's_plane_ang": 0.59, "energy_relative_to_the_lowest_on_the_terrace_eV": {"r²SCAN+rVV10": 0.15, "PBEsol": 0.14, "RPBE": 0.18}, "change_in_the_work_function_eV": {"PBEsol": 0.04}}, {"site": 3, "place": "at the step", "nearest_atoms": "2 Al of the terrace at 1.86 Å, 1 Al of the edge at 1.90 Å and 1 Al beneath the surface at 1.99 Å", "beyond_the_edge_ang": -1.69, "above_the_edge_ang": -0.22, "energy_relative_to_the_lowest_on_the_terrace_eV": {"r²SCAN+rVV10": -0.16, "PBEsol": -0.18, "RPBE": -0.07}, "neighbours_from_the_guest_ang": ["Al -1.58 -0.96 0.19", "Al 1.58 -0.96 0.19", "Al 0.00 1.89 0.21", "Al 0.00 0.04 -1.99"]}, {"site": 4, "place": "at the step", "nearest_atoms": "2 Al of the foot at 1.92 Å, 1 Al of the terrace at 1.93 Å and 1 Al of the edge at 1.95 Å", "beyond_the_edge_ang": 1.46, "above_the_edge_ang": -1.41, "energy_relative_to_the_lowest_on_the_terrace_eV": {"r²SCAN+rVV10": -0.08, "PBEsol": -0.07, "RPBE": 0.06}}, {"site": 5, "place": "at the step, in an fcc hollow", "nearest_atoms": "2 Al of the edge at 1.84 Å and 1 Al of the terrace at 1.87 Å", "beyond_the_edge_ang": -0.79, "above_the_edge_ang": 0.76, "energy_relative_to_the_lowest_on_the_terrace_eV": {"r²SCAN+rVV10": -0.08, "PBEsol": -0.07, "RPBE": -0.09}}, {"site": 6, "place": "at the step", "nearest_atoms": "2 Al of the edge at 1.83 Å and 1 Al of the foot at 1.89 Å", "beyond_the_edge_ang": 0.73, "above_the_edge_ang": -0.11, "energy_above_this_place's_lowest_in_the_relaxations_eV": {"PBEsol": 0.21}}, {"site": 7, "place": "at the step, in an fcc hollow", "nearest_atoms": "2 Al of the terrace at 1.83 Å and 1 Al of the foot at 1.85 Å", "beyond_the_edge_ang": 2.56, "above_the_edge_ang": -1.52, "energy_above_this_place's_lowest_in_the_relaxations_eV": {"PBEsol": 0.32}}], "clean_slab_in_PBEsol": {"work_function_eV": 4.13, "atom_of_the_terrace": {"neighbours_within_3.4_ang": 9}, "atom_of_the_foot": {"neighbours_within_3.4_ang": 11}, "atom_of_the_edge": {"neighbours_within_3.4_ang": 7}}, "bulk_lattices_ang": {"r²SCAN+rVV10": {"a": 3.982}, "PBEsol": {"a": 4.017}, "RPBE": {"a": 4.06}}, "run_times": ["r²SCAN+rVV10 fit of a bulk lattice, in VASP (1 atoms): 104 s on 16 vCPUs (AMD EPYC).", "PBEsol fit of a bulk lattice, in VASP (1 atoms): 15 s on 16 vCPUs (AMD EPYC).", "RPBE fit of a bulk lattice, in VASP (1 atoms): 18 s on 16 vCPUs (AMD EPYC).", "PBEsol relaxation of a slab, in VASP (27 atoms): 126 s on 16 vCPUs (AMD EPYC).", "PBEsol relaxation of a slab, in VASP, which ended unfinished, 12 runs (82 atoms): 481 to 1,100 s each on 32 vCPUs (AMD EPYC, Intel Xeon).", "PBEsol single point of a slab, in VASP, 7 runs (81 to 82 atoms): 478 to 1,017 s each on 32 vCPUs (AMD EPYC, Intel Xeon).", "PBEsol relaxation of a slab, in VASP, 8 runs (82 atoms): 195 to 1,070 s each on 32 vCPUs (AMD EPYC, Intel Xeon).", "r²SCAN+rVV10 single point of a slab, in VASP, 5 runs (82 atoms): 869 to 2,035 s each on 32 vCPUs (AMD EPYC, Intel Xeon).", "RPBE single point of a slab, in VASP, 5 runs (82 atoms): 534 to 1,505 s each on 32 vCPUs (AMD EPYC, Intel Xeon)."]}